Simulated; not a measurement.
{"formula": "AuAsAt", "space_group": "P-1", "property": "Bader charges", "method": {"name": "r²SCAN+rVV10, with Bader's analysis of the density", "program": "our DFT code", "known_error": "In our tests on over 100 crystals, our DFT code's and VASP's mean charges of an element differed by 0.01 e in the median, and by about 0.3 e at most, in perchlorates, where our DFT code's match a calculation with all the electrons."}, "notes": ["A Bader charge is not an oxidation state: in a salt it's usually smaller, and in an alloy it also counts how the atoms share the space.", "Our own script averages the atoms' charges, and gives any maximum of the density on a bond between two like atoms of a non-metal or metalloid to those atoms.", "The values leave out spin–orbit coupling.", "The remaining notes are on the crystal's structure and ground state.", "Nearly all the compounds of At from which the hull is built are copies of like elements' compounds, so a missing competing phase is likelier than usual.", "Spin–orbit coupling, left out unless a result names it, is strong in At. In our r²SCAN tests it raised four astatides' formation energies by 0.2 eV per At atom, lowered KAtF₄'s by as much, and narrowed the astatides' gaps by up to 0.9 eV.", "With spin–orbit coupling a gap in r²SCAN+rVV10 is usually too narrow, so it needn't be nearer the real one than the gap without."], "caution": "The crystal's structure or ground state is in some doubt; see the notes after the results.", "structure": {"cell": {"a": 4.24, "b": 4.671, "c": 9.948, "alpha": 79.8, "beta": 80.67, "gamma": 76.9}, "sites": [["Au", "2i", 0.1168, 0.3145, 0.3259], ["As", "2i", 0.2613, 0.6638, 0.4549], ["At", "2i", 0.2891, 0.813, 0.848]], "relaxed_in": "r²SCAN+rVV10", "starting_structure": "a guess, made by putting other elements into another crystal's structure, with its cell estimated from like compounds, by learned potentials and a fit to DFT's volumes"}, "values": {"mean_charges_e": {"Au": -0.17, "As": 0.24, "At": -0.08}, "mean_basin_volumes_Å3": {"Au": 25.3, "As": 22.1, "At": 46.3}}, "ground_state": {"method": "r²SCAN+rVV10", "program": "our DFT code", "energy_above_hull_meV_per_atom": 42, "magnetic_order": "none"}, "notes_on_the_results": {"notes": ["The remaining notes are on the crystal's structure and ground state.", "At its size, the gap in r²SCAN+rVV10 is typically 20 to 40% too narrow, by our tests, and can be under half the real one."]}, "run_times": {"this_property": ["Our DFT code, r²SCAN+rVV10 single point with Bader charges (6 atoms, 224 k-points): 19 s on 16 vCPUs (Intel Xeon)."]}}